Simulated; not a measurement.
{"step": "Mo(OH)Cl3* → MoOCl3* + H*", "face": "Mo(110)", "method": "r²SCAN+rVV10 single points in two plane-wave PAW programs, our DFT code and VASP 6.6.1 (at 600 eV, mostly on its GW or hard potentials, with real-space projectors and from a rough start in RPBE), on a saddle and the minima on its two sides, as rev-vdW-DF2 made them from a learned potential's path. They share the slab of 64 atoms, the k-mesh and the smearing. Both values are without spin, so that they can be compared. rev-vdW-DF2 found no moment at the saddle, though r²SCAN may have a lower, magnetic state. The minima needn't be the lowest states of the reactants and products, and a star marks what is adsorbed. This tests the programs, and says nothing of the functional's own error.", "bonded": {"before": "Mo to 4 Mo; Cl to 2 Mo (×2); Cl to 3 Mo; O to 2 Mo", "top": "Mo to 4 Mo; Cl to 2 Mo (×2); Cl to 3 Mo; O to 2 Mo; H to 1 Mo", "after": "Mo to 4 Mo; Cl to 2 Mo (×2); Cl to 3 Mo; O to 3 Mo; H to 3 Mo"}, "top_above_the_minimum_before_it_eV": {"our DFT code": 0.345, "VASP": 0.339, "difference": "0.006 eV, 1.8% of their mean size"}, "top_above_the_minimum_after_it_eV": {"our DFT code": 1.822, "VASP": 1.823, "difference": "0.001 eV, 0.1% of their mean size"}, "run_times": ["r²SCAN+rVV10 single point on a slab in our DFT code, with a search for lower electronic states, 3 runs (70 atoms): 168 to 223 s each on 16 vCPUs (AMD EPYC)."]}